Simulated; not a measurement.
{"material": "P6/mmm YSi₂(10-10) on Pm-3m ScF₃(100)", "family": "metals on semiconductors and insulators", "design": {"substrate": "ScF3", "film": "YSi2 P6/mmm", "fit": 1}, "method": "One abrupt interface between two stoichiometric slabs in vacuum, at 0 K, with the film strained to the substrate. Indices are on the axes of each space group's standard setting. Each crystal was relaxed beforehand in r²SCAN+rVV10 in VASP. The learned potential PET-MAD ranked its faces and endings, and with D3 chose the arrangement, and but for magnetic metals and some other magnets set the film's thinning and inner displacements and each slab's far face, which DFT holds as they are. r²SCAN+rVV10 in our DFT code (PAW, 480 eV, dipole correction) relaxed up to 6 Å on each side of the interface, and the same atoms of each slab alone, for up to three pairs of endings. The values are those of the pair with the highest work of separation less the cost of its two cuts, which is the potential's less what the bare slabs gain in DFT. Band edges are those of the unstrained bulk crystals in HSE06, plus any spin–orbit shift from r²SCAN in VASP, lined up by the atoms' potentials in each slab's middle, and followed to the interface along any field there.", "check_against_measurements": {"summary": "The barriers were compared with published measurements on 249 pairs, whatever face was measured and with a pair's two barriers related by its measured gap, and were 0.45 eV off for electrons and 0.53 for holes (root mean square), with the largest misses on wide gaps. Their differences between two substrates under one metal beat predicting none, though for electrons only narrowly without the gaps of over 5 eV, but those between two metals on one substrate didn't: they were 0.44 eV off against 0.38, though 70% of those measured at 0.2 eV or more had the right sign. The works were compared with those of 62 pairs, mostly from liquid drops on ceramics or glass and then raised by 28% (the median by which the solid metals' calculated surface energies exceed their liquids' measured surface tensions), and were 0.76 J/m² too high on average, most of all on nitrides, SiC and diamond, and their differences were worse than predicting none (1.04 against 0.54 J/m²). The dipole is unchecked. Where two metals' barriers were calculated to differ by 0.65 eV or more, the measured difference was typically a third of that, so a ranking of metals is the calculation's, and may not hold in real contacts. The 25 electron barriers that were calculated at 0.6 eV or less, with 1.5 eV or more for holes, were 0.5 eV too low on average. About a fifth of the library was added after this comparison: most of its magnets, ordered alloys and semimetals, every crystal of over 24 atoms, and those with Pr, Nd or a noble gas. Eleven electron barriers with those metals, seven of them Cr's, were then 0.77 eV off, or 0.43 without Cr on BN, which was 2.2 eV too low. Three more were stopped unfinished.", "properties": {"electron barrier": {"bar": "missed, with an error in a change of substrate of 0.63 eV, against a bar of 0.40 and 1.31 for predicting no change", "least_change_taken_as_resolved": "0.65 eV"}, "hole barrier": {"bar": "missed, with an error in a change of substrate of 0.80 eV, against a bar of 0.40 and 1.71 for predicting no change", "least_change_taken_as_resolved": "0.8 eV"}}, "failed": {"a barrier's change between two metals on one substrate": "an error of 0.44 eV, against a bar of 0.40 and 0.38 for predicting no change", "work of separation": "an error in a change of 1.04 J/m², against a bar of 0.45 and 0.54 for predicting no change"}}, "known_limit": "Against measurements of liquid metals on crystals with a gap, this method's works of separation did worse than predicting no change. They are those of ideal, clean faces, and can be many times the measured ones, above all on diamond, SiC and nitrides.", "warnings": ["Nothing tests how far the two crystals would react in time, or whether this interface could be grown. Other faces, endings or oxygen contents can give very different values."], "caution": "Some of these results are doubtful; see the notes after them.", "substrate": {"formula": "ScF3", "space_group": "Pm-3m", "lattice_lengths_A": [4.032, 4.032, 4.032], "face": "(100)", "cells_in_the_ending": 2, "outer_planes_before_relaxing": "F, Sc₂F₄ at 2.0 Å", "on_the_relaxed_bare_face": "each element's outermost atom lies at a depth of 0.0 Å for F and 1.8 Å for Sc", "hse06_gap_eV": 8.79, "r2scan_rvv10_gap_without_spin_orbit_coupling_eV": 6.98, "spin_orbit_coupling_included": false, "bare_ionisation_energy_eV": 11.95, "bare_electron_affinity_eV": 3.16}, "film": {"formula": "YSi2", "space_group": "P6/mmm", "lattice_lengths_A": [4.067, 4.067, 3.975], "face": "(10-10)", "cells_in_the_ending": 1, "outer_planes_before_relaxing": "Si, Y at 1.2 Å, Si at 2.3 Å", "on_the_relaxed_bare_face": "each element's outermost atom lies at a depth of 0.0 Å for Si and 1.1 Å for Y", "note": "The lattice lengths are the unstrained crystal's, and the bare levels the strained film's.", "bare_work_function_eV": 4.59}, "fit": "2 cells of YSi₂(10-10) on 2 of ScF₃(100), with [1-21-3] along [011], in 32.5 Å² and 64 atoms; the film is strained by +1.4% and −0.9% in the plane and +0.4% along its normal", "values": {"electron_barrier_eV": 2.33, "hole_barrier_eV": 6.47, "work_of_separation_J_per_m2": 0.56, "shortest_distance_across_A": 2.46, "interface_dipole_eV": -0.9}, "standard_errors": {}, "definitions": {"electron_barrier_eV": "The substrate's conduction edge less the Fermi level.", "hole_barrier_eV": "The Fermi level less the substrate's valence edge.", "work_of_separation_J_per_m2": "The energy to part the interface into two relaxed slabs, with the film still strained.", "shortest_distance_across_A": "The shortest distance between an atom of the substrate and one of the film.", "interface_dipole_eV": "How far joining raises the film's levels against the substrate's, from where a common vacuum level puts them."}, "search": ["the learned potential PET-MAD, with D3's dispersion, relaxed 32 placings, and has a work of separation of 0.71 J/m² for this one", "ScF₃(100) is made neutral by a partly filled outer plane, and ends, before relaxing and in 2 cells of its face, in F, Sc₂F₄ at 2.0 Å", "YSi₂ ends, before relaxing and in one cell of its face, in Si, Y at 1.2 Å, Si at 2.3 Å"], "other_endings": [], "bonding": "shortest distance across 2.46 Å (Y–F, the film's atom first); contacts within 1.17 times their covalent radii and 0.7 Å of both atoms' shortest: Y–F 6.2 per nm² at 2.46–2.47 Å, Si–Sc 3.1 per nm² at 2.75 Å", "structure": {"cell_A": [[4.032, 4.032, 0.0], [-4.032, 4.032, 0.0], [0.0, 0.0, 48.0]], "symbols": "F Sc F F Sc F F F F Sc F F Sc F F F F Sc F F Sc F F F F Sc F F Sc F F F F Sc F F Sc F F F Si Y Si Si Y Si Si Y Si Si Y Si Si Y Si Si Y Si Si Y Si Si Y Si", "substrate_atoms": 40, "positions_from_the_learned_potential_A": [[0.01, 0.03, 7.18], [-0.0, 8.06, 9.01], [1.97, 4.04, 9.09], [-0.02, 6.0, 9.08], [-0.0, 4.03, 9.31], [-1.97, 4.02, 9.11], [0.01, 2.06, 9.11], [4.03, 4.03, 11.2], [0.0, 4.04, 11.23], [0.0, 0.0, 13.22], [2.02, 4.03, 13.22], [-0.0, 6.05, 13.22], [0.0, 4.03, 13.22], [-2.02, 4.03, 13.22], [0.0, 2.02, 13.22], [0.0, 0.0, 15.24], [0.0, 4.03, 15.24], [0.0, 0.0, 17.25], [2.02, 4.03, 17.25], [-0.0, 6.05, 17.25], [0.0, 4.03, 17.25], [-2.02, 4.03, 17.25], [0.0, 2.02, 17.25], [0.0, 0.0, 19.27], [0.0, 4.03, 19.27], [0.0, 0.0, 21.29], [2.02, 4.03, 21.29], [-0.0, 6.05, 21.29], [0.0, 4.03, 21.29], [-2.02, 4.03, 21.29], [0.0, 2.02, 21.29], [-4.0, 4.06, 23.33], [-0.03, 4.0, 23.35], [0.01, 8.05, 25.3], [2.02, 4.07, 25.42], [0.01, 6.04, 25.13], [0.01, 4.05, 25.32], [-2.0, 4.06, 25.52], [0.02, 2.03, 25.25], [0.01, 4.44, 27.5], [1.85, 2.26, 40.82], [-0.16, 4.28, 39.73], [-2.17, 2.27, 38.55], [-0.16, 2.26, 37.34], [-2.17, 4.28, 36.14], [-0.16, 2.26, 35.03], [1.86, 2.27, 33.84], [-0.14, 4.26, 32.71], [-2.2, 2.27, 31.51], [-0.13, 2.24, 30.43], [-1.77, 4.31, 29.11], [-0.12, 1.65, 28.18], [-2.18, 2.26, 40.82], [-0.16, 0.25, 39.73], [1.86, 2.27, 38.55], [-0.16, 6.29, 37.34], [1.86, 4.28, 36.14], [-0.16, 6.29, 35.03], [-2.17, 2.27, 33.84], [-0.16, 0.25, 32.74], [1.94, 2.22, 31.51], [-0.12, 6.5, 30.23], [1.6, 4.31, 29.24], [-0.12, 7.27, 28.03]], "relaxed_positions_A": [[0.01, 0.03, 7.18], [-0.0, 8.06, 9.01], [1.97, 4.04, 9.09], [-0.02, 6.0, 9.08], [-0.0, 4.03, 9.31], [-1.97, 4.02, 9.11], [0.01, 2.06, 9.11], [4.03, 4.03, 11.2], [0.0, 4.04, 11.23], [0.0, 0.0, 13.22], [2.02, 4.03, 13.22], [0.0, 6.05, 13.22], [0.0, 4.03, 13.22], [-2.02, 4.03, 13.22], [0.0, 2.02, 13.22], [0.0, 0.0, 15.24], [0.0, 4.03, 15.24], [0.0, 0.0, 17.25], [2.02, 4.03, 17.25], [0.0, 6.05, 17.25], [0.0, 4.03, 17.25], [-2.02, 4.03, 17.25], [0.0, 2.02, 17.25], [0.0, 0.0, 19.27], [0.0, 4.03, 19.27], [0.0, 0.0, 21.29], [2.02, 4.03, 21.29], [0.0, 6.05, 21.29], [0.0, 4.03, 21.29], [-2.02, 4.03, 21.29], [0.0, 2.02, 21.29], [-4.02, 4.1, 23.28], [-0.02, 4.03, 23.31], [0.01, 8.13, 25.28], [2.01, 4.16, 25.33], [-0.01, 6.11, 25.02], [0.01, 4.13, 25.32], [-2.0, 4.12, 25.4], [0.04, 2.1, 25.23], [-0.02, 4.49, 27.43], [1.86, 2.12, 40.81], [-0.15, 4.14, 39.72], [-2.16, 2.12, 38.54], [-0.15, 2.12, 37.33], [-2.16, 4.14, 36.13], [-0.15, 2.12, 35.02], [1.87, 2.12, 33.83], [-0.13, 4.08, 32.74], [-2.25, 2.07, 31.51], [-0.12, 2.1, 30.5], [-1.76, 4.18, 29.15], [-0.12, 1.69, 28.24], [-2.17, 2.12, 40.81], [-0.15, 0.1, 39.72], [1.87, 2.12, 38.54], [-0.15, 6.15, 37.33], [1.87, 4.14, 36.13], [-0.15, 6.15, 35.02], [-2.16, 2.12, 33.83], [-0.14, 0.09, 32.74], [2.01, 2.03, 31.5], [-0.1, 6.48, 30.1], [1.6, 4.17, 29.27], [-0.11, 7.39, 27.93]], "largest_force_eV_per_A": 0.071}, "notes_on_the_results": {"warnings": ["ScF₃'s bare levels, and so the dipole, are those of its partly filled plane, and may be far from a real surface's. So may the line-up, where the crystals hardly bond.", "The joined cell has rearranged, moving an atom of Si in YSi₂ by 1.2 Å, and another search could end elsewhere."]}, "run_times": ["structure search with the learned potential PET-MAD and D3 (64 atoms): 131 s on 16 vCPUs (AMD EPYC).", "r²SCAN+rVV10 potentials and edges of a bulk crystal in our DFT code (4 atoms): 6 s on 16 vCPUs (AMD EPYC).", "HSE06 band edges of a bulk crystal in our DFT code (4 atoms): 5 s on 16 vCPUs (AMD EPYC).", "r²SCAN+rVV10 relaxation of a slab in our DFT code, 3 runs (24 to 64 atoms): 37 to 255 s each on 16 vCPUs (AMD EPYC, Intel Xeon).", "r²SCAN+rVV10 single point of a slab in our DFT code, 3 runs (24 to 64 atoms): 21 to 90 s each on 16 vCPUs (AMD EPYC, Intel Xeon)."]}